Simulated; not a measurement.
{"property": "how strain changes a point defect's energies", "host": "4H-SiC", "formula": "SiC", "defect": "an interstitial N paired with an interstitial O", "symbol": "N_i–O_i", "method": "Plane-wave PAW DFT, in a supercell of 400 sites with one k-point at Γ, Gaussian smearing of 0.01 eV and no symmetry, at 0 K and without vibrations, dispersion or spin–orbit coupling. Each charge starts from its own lowest site, structure and spin, which a search of many sites, rebonded shapes and random moves had found in r²SCAN and HSE06, without strain and with an older build. HSE06 relaxed the atoms to 0.005 eV/Å without strain, and to 0.01 at each strain of the series. DD-r²SCAN and r²SCAN each moved the atoms again, without strain. Each method has its own lattice and elastic constants, and its cutoff's middle is 510 eV in HSE06, 570 eV in DD-r²SCAN and 570 eV in r²SCAN. DD-r²SCAN is a dielectric-dependent global hybrid on r²SCAN, whose 15.1% of exact exchange is the inverse of r²SCAN's optical permittivity. G₀W₀ gives only the slope of the host's gap, on r²SCAN's orbitals and lattice and among 6×6×2 k-points. Each relaxed cell was searched for lower electronic states, with an open shell's net spin held. A strained one starts from the unstrained structure and magnetic order, so another form may come lower under strain. Dipoles come from the stress less the perfect supercell's, averaged over the defect's own symmetry. Charged formation energies have Kumagai and Oba's correction, with r²SCAN's static permittivity and its slope in the strain. Their dipoles take the band edge's own slope, in place of the program's estimated offset.", "known_error": "Against measurements, and as a share of their mean size, HSE06 missed the volumes of 12 dopants in Si, Ge, GaAs and diamond by 20% on average, the pressure shifts of 16 levels in Si, Ge, GaAs and InP by 19%, and the traceless dipoles of 6 defects in Si and diamond by 26%, with every clear sign right. Most of those levels' shifts are largely the band's own. No other host was checked, and so no oxide or nitride.", "definitions": "Strain and stress are positive in tension. The conventional cell's a lies along x and its b in the plane of x and y, and tensors are listed as xx, yy, zz, yz, xz and xy. The elastic dipole is minus the formation energy's slope in the strain, with the atoms' chemical potentials fixed. The relaxation volume is that energy's slope in the pressure, where 1 Å³ is 6.24 meV/GPa. It's the crystal's change of volume at a fixed number of sites. An atom's listed neighbours are only its nearest, and may leave out bonds that are over about a tenth longer. A charged defect's values depend on where its electrons go, and have the Fermi level tied to the valence band's top unless they name the conduction band. Where a strain splits either edge, dipoles and slopes take its mean, while the series takes the highest valence state and the lowest conduction one. Under biaxial strain the crystal is a film on the named plane with a free face, and under uniaxial stress a bar along the named direction with free sides, both by linear elasticity. Slopes are for the printed orientation under each equivalent plane or direction. The series takes at each sign the one that lowers the energy most, as if the defect could turn. Each charge is oriented and turned by itself, so the difference of two charges' printed slopes needn't be a level's. The values hold only for the printed form and its copies under the host's symmetry. Any form on an unlike site or along an unlike bond (basal instead of along c, or the reverse) wasn't strained, though it can lie close in energy and have slopes of the other sign.", "notes": [], "host_crystal": {"space_group": "P6_3mc", "a_b_c_Å": {"HSE06": [3.073, 3.073, 10.056], "DD-r²SCAN": [3.069, 3.069, 10.048], "r²SCAN": [3.078, 3.078, 10.077]}, "volume_per_atom_Å3": {"HSE06": 10.28, "DD-r²SCAN": 10.25, "r²SCAN": 10.33}, "bulk_modulus_GPa": {"HSE06": 232, "DD-r²SCAN": 235, "r²SCAN": 227}, "elastic_constants_in_HSE06_GPa": {"C11": 528, "C12": 115, "C13": 57, "C33": 577, "C44": 171, "C66": 207}, "band_gap_eV": {"HSE06": 3.15, "DD-r²SCAN": 3.51, "r²SCAN": 2.61}, "gap_under_pressure_meV_per_GPa": {"HSE06": 2.3, "DD-r²SCAN": 3.0, "r²SCAN": 2.3, "G₀W₀": 4.4}, "dipole_to_add_per_unit_charge_for_the_conduction_band_in_HSE06_eV": [-2.6, -2.6, 6.8, 0.0, 0.0, 0.0]}, "states": [{"charge": 2, "net_spin_μB": 1, "structure_in_HSE06": {"point_group_within_0.04_Å": "m", "in_words": "One N lies between the sites, with 2 C at 1.39 to 1.43 Å and 1 Si at 1.68 Å. In all, the count of empty sites is 0, and that of guests and atoms off their own sites 4. The host's other largest moves are Si by 0.40 Å. The largest moments, in μB, are 0.29 on N, 0.11 on C and 0.10 on C.", "nearest_atoms_Å": ["Si 0.00 -1.21 -0.31", "N 0.00 -0.20 1.03", "O 0.00 0.38 -1.00", "C 0.00 1.02 0.28", "C 0.00 -0.59 2.36", "Si 0.00 0.87 -2.63", "C -1.64 -1.84 -0.50", "C 1.64 -1.84 -0.50"]}, "Bader_charges_and_volumes_in_HSE06": "N -1.51 e and 9.6 Å³; O -1.53 e and 9.9 Å³; Si +3.03 e and 3.6 Å³; the perfect host's C -2.87 e and 16.3 Å³; the perfect host's Si +2.87 e and 4.3 Å³", "elastic_dipole_eV": {"HSE06": [12.5, 25.1, 36.1, 16.2, 0.0, 0.0], "DD-r²SCAN": [12.2, 25.2, 37.1, 16.7, 0.0, 0.0], "r²SCAN": [12.0, 25.5, 36.9, 16.2, 0.0, 0.0]}, "relaxation_volume_Å3": {"HSE06": 17.0, "DD-r²SCAN": 17.0, "r²SCAN": 17.6}, "relaxation_volume_with_the_Fermi_level_at_the_conduction_band_Å3": {"HSE06": 17.7, "DD-r²SCAN": 18.0, "r²SCAN": 18.3}, "slopes_of_the_formation_energy": {"meV_per_%_of_biaxial_strain": {"(0 0 1)": {"HSE06": -304, "DD-r²SCAN": -307, "r²SCAN": -310}}, "meV_per_%_of_strain_under_uniaxial_stress": {"[1 0 0]": {"HSE06": -44, "DD-r²SCAN": -44, "r²SCAN": -43}, "[1 1 0], [0 1 0]": {"HSE06": -158, "DD-r²SCAN": -162, "r²SCAN": -164}}}}, {"charge": 1, "net_spin_μB": 0, "structure_in_HSE06": {"point_group_within_0.1_Å": "1", "in_words": "One N lies between the sites, with 2 C at 1.44 to 1.48 Å and 1 Si at 1.64 Å. In all, the count of empty sites is 0, and that of guests and atoms off their own sites 4. The host's other largest moves are Si by 0.39 Å.", "nearest_atoms_Å": ["Si 0.01 -1.20 -0.26", "N -0.07 -0.20 1.03", "O 0.02 0.36 -1.01", "C 0.03 1.05 0.25", "C 0.02 -0.68 2.38", "Si 0.03 0.82 -2.63", "C -1.60 -1.90 -0.53", "C 1.65 -1.88 -0.50"]}, "Bader_charges_and_volumes_in_HSE06": "N -1.60 e and 10.0 Å³; O -1.54 e and 9.8 Å³; Si +3.05 e and 3.5 Å³", "elastic_dipole_eV": {"HSE06": [10.4, 24.8, 40.2, 15.4, 0.1, 0.2], "DD-r²SCAN": [10.2, 25.0, 41.5, 15.9, 0.0, 0.0], "r²SCAN": [10.2, 24.9, 40.9, 15.5, 0.1, 0.1]}, "relaxation_volume_Å3": {"HSE06": 17.4, "DD-r²SCAN": 17.5, "r²SCAN": 17.9}, "relaxation_volume_with_the_Fermi_level_at_the_conduction_band_Å3": {"HSE06": 17.7, "DD-r²SCAN": 18.0, "r²SCAN": 18.3}, "slopes_of_the_formation_energy": {"meV_per_%_of_biaxial_strain": {"(0 0 1)": {"HSE06": -272, "DD-r²SCAN": -276, "r²SCAN": -278}}, "meV_per_%_of_strain_under_uniaxial_stress": {"[1 0 0]": {"HSE06": -21, "DD-r²SCAN": -21, "r²SCAN": -23}, "[1 1 0]": {"HSE06": -153, "DD-r²SCAN": -155, "r²SCAN": -157}, "[0 1 0]": {"HSE06": -149, "DD-r²SCAN": -155, "r²SCAN": -154}}}}, {"charge": -1, "net_spin_μB": 0, "structure_in_HSE06": {"point_group_within_0.1_Å": "m", "in_words": "One O lies between the sites, with 1 C at 1.41 Å and 1 Si at 1.84 Å. One N has 1 C at 1.41 Å and 2 Si at 1.68 to 1.74 Å, and lies 0.71 Å from a site of C, which in the perfect crystal has 4 neighbours at a mean 1.88 Å. One C has 1 N at 1.41 Å, 1 O at 1.41 Å and 2 Si at 1.83 Å, and lies 0.73 Å from a site of C, which in the perfect crystal has 4 neighbours at a mean 1.88 Å.", "nearest_atoms_Å": ["O 0.00 -0.94 -0.61", "C 0.00 -0.18 0.58", "N 0.00 1.12 0.03", "Si 0.00 2.50 0.99", "Si 0.00 0.60 -1.62", "Si 1.68 -0.56 1.21", "Si -1.68 -0.56 1.21"]}, "Bader_charges_and_volumes_in_HSE06": "O -1.48 e and 8.1 Å³; N -1.96 e and 11.6 Å³; C -0.51 e and 8.6 Å³", "elastic_dipole_eV": {"HSE06": [16.0, 28.0, 29.1, -11.4, 0.0, 0.0], "DD-r²SCAN": [16.4, 28.8, 29.5, -11.8, 0.0, 0.0], "r²SCAN": [15.9, 28.4, 29.0, -11.6, 0.0, 0.0]}, "relaxation_volume_Å3": {"HSE06": 16.8, "DD-r²SCAN": 17.0, "r²SCAN": 17.3}, "relaxation_volume_with_the_Fermi_level_at_the_conduction_band_Å3": {"HSE06": 16.4, "DD-r²SCAN": 16.5, "r²SCAN": 16.9}, "slopes_of_the_formation_energy": {"meV_per_%_of_biaxial_strain": {"(0 0 1)": {"HSE06": -382, "DD-r²SCAN": -398, "r²SCAN": -392}}, "meV_per_%_of_strain_under_uniaxial_stress": {"[1 0 0]": {"HSE06": -79, "DD-r²SCAN": -84, "r²SCAN": -82}, "[1 1 0], [0 1 0]": {"HSE06": -187, "DD-r²SCAN": -196, "r²SCAN": -194}}}}], "levels": [{"transition": "(+2/+1)", "above_the_valence_band_eV": {"HSE06": 0.42, "DD-r²SCAN": 0.56, "r²SCAN": 0.16}, "growth_of_its_distance_from_the_valence_band_meV_per_GPa": {"HSE06": 3, "DD-r²SCAN": 3, "r²SCAN": 2}, "growth_of_its_distance_from_the_conduction_band_meV_per_GPa": {"HSE06": 0, "DD-r²SCAN": 0, "r²SCAN": 0}}, {"transition": "(+1/-1)", "above_the_valence_band_eV": {"HSE06": 1.63, "r²SCAN": 1.18}, "growth_of_its_distance_from_the_valence_band_meV_per_GPa": {"HSE06": -2, "DD-r²SCAN": -2, "r²SCAN": -2}, "growth_of_its_distance_from_the_conduction_band_meV_per_GPa": {"HSE06": 4, "DD-r²SCAN": 5, "r²SCAN": 4}}], "agreement_of_the_methods": "Each of the defect's volumes and slopes has 3 methods. Of the 17 that aren't close to zero, they agree on every sign, and their range is a median 3% of the largest size.", "series_in_HSE06": {"hydrostatic_pressure": {"volume_change_%": [-1.5, 0.0, 1.5], "pressure_GPa": [3.6, 0.0, -3.38], "band_gap_eV": [3.153, 3.146, 3.138], "charge_+2": {"change_in_formation_energy_meV": [376, 0, -362], "the_same_at_the_conduction_band_meV": [389, 0, -378], "mean_distance_from_N_to_its_2_nearest_C_Å": [1.404, 1.408, 1.411], "mean_distance_from_O_to_its_1_nearest_C_Å": [1.42, 1.424, 1.428]}, "charge_+1": {"change_in_formation_energy_meV": [384, 0, -372], "the_same_at_the_conduction_band_meV": [391, 0, -380], "mean_distance_from_N_to_its_2_nearest_C_Å": [1.457, 1.459, 1.462], "mean_distance_from_O_to_its_1_nearest_C_Å": [1.433, 1.438, 1.442]}, "charge_-1": {"change_in_formation_energy_meV": [371, 0, -360], "mean_distance_from_O_to_its_1_nearest_C_Å": [1.412, 1.414, 1.417], "mean_distance_from_N_to_its_1_nearest_C_Å": [1.407, 1.411, 1.414]}, "(+2/+1)_above_the_valence_band_eV": [0.425, 0.416, 0.406], "(+1/-1)_above_the_valence_band_eV": [1.622, 1.635]}, "biaxial_strain_on_(0 0 1)": {"strain_%": [-2.0, -1.0, 0.0, 1.0, 2.0], "stress_GPa": [-13.7, -6.58, 0.0, 6.06, 11.62], "volume_change_per_unit_strain": 1.8, "band_gap_eV": [2.986, 3.073, 3.146, 3.145, 3.042], "rise_of_the_valence_top_beyond_its_mean_slope_meV": [13, 3, 0, 64, 161], "charge_+2": {"change_in_formation_energy_meV": [644, 314, 0, -176, -280], "the_same_at_the_conduction_band_meV": [324, 167, 0, -178, -488], "mean_distance_from_N_to_its_2_nearest_C_Å": [1.402, 1.405, 1.408, 1.411, 1.413], "mean_distance_from_O_to_its_1_nearest_C_Å": [1.423, 1.424, 1.424, 1.425, 1.425]}, "charge_+1": {"change_in_formation_energy_meV": [567, 278, 0, -206, -371], "the_same_at_the_conduction_band_meV": [407, 205, 0, -207, -475], "mean_distance_from_N_to_its_2_nearest_C_Å": [1.453, 1.456, 1.459, 1.462, 1.464], "mean_distance_from_O_to_its_1_nearest_C_Å": [1.438, 1.438, 1.438, 1.438, 1.438]}, "charge_-1": {"change_in_formation_energy_meV": [769, 384, 0, -440, -904], "mean_distance_from_O_to_its_1_nearest_C_Å": [1.409, 1.412, 1.414, 1.417, 1.42], "mean_distance_from_N_to_its_1_nearest_C_Å": [1.399, 1.405, 1.411, 1.416, 1.422]}, "(+2/+1)_above_the_valence_band_eV": [0.339, 0.381, 0.416, 0.387, 0.325]}, "uniaxial_stress_along_[1 0 0]_unless_another_is_named": {"strain_%": [-1.0, 0.0, 1.0], "stress_GPa": [-5.12, 0.0, 4.87], "volume_change_per_unit_strain": 0.71, "band_gap_eV": [3.04, 3.146, 3.069], "rise_of_the_valence_top_beyond_its_mean_slope_meV": [55, 0, 50], "charge_+2": {"direction": ["[1 0 0]", null, "[1 1 0]"], "change_in_formation_energy_meV": [149, 0, -61], "the_same_at_the_conduction_band_meV": [-63, 0, -215], "mean_distance_from_N_to_its_2_nearest_C_Å": [1.407, 1.408, 1.409], "mean_distance_from_O_to_its_1_nearest_C_Å": [1.424, 1.424, 1.424]}, "charge_+1": {"direction": ["[1 0 0]", null, "[1 1 0]"], "change_in_formation_energy_meV": [73, 0, -103], "the_same_at_the_conduction_band_meV": [-33, 0, -180], "mean_distance_from_N_to_its_2_nearest_C_Å": [1.458, 1.459, 1.461], "mean_distance_from_O_to_its_1_nearest_C_Å": [1.437, 1.438, 1.437]}, "charge_-1": {"direction": ["[1 0 0]", null, "[1 1 0]"], "change_in_formation_energy_meV": [22, 0, -236], "mean_distance_from_O_to_its_1_nearest_C_Å": [1.414, 1.414, 1.416], "mean_distance_from_N_to_its_1_nearest_C_Å": [1.409, 1.411, 1.413]}, "(+2/+1)_above_the_valence_band_eV": [0.34, 0.416, 0.374]}}, "run_times": ["HSE06 relaxation and search for lower states of the perfect supercell, in the DFT code (400 atoms): 40 s on one H200.", "HSE06 relaxation and search for lower states, in the DFT code, 3 runs (402 atoms): 44 to 49 s each on one H100.", "HSE06 relaxations and searches for lower states under strain of the perfect supercell, in the DFT code, 2 runs (400 atoms): 72 to 78 s each on one H200.", "HSE06 relaxations and searches for lower states under strain of the perfect supercell, in the DFT code, 2 runs (400 atoms): 73 to 140 s each on one H100.", "HSE06 relaxations and searches for lower states under strain, in the DFT code, 3 runs (402 atoms): 262 to 322 s each on one H100.", "DD-r²SCAN relaxation and search for lower states of the perfect supercell, in the DFT code (400 atoms): 55 s on one H200.", "DD-r²SCAN relaxation and search for lower states, in the DFT code, 3 runs (402 atoms): 58 to 67 s each on one H100.", "r²SCAN relaxation and search for lower states of the perfect supercell, in the DFT code (400 atoms): 135 s on 16 vCPUs (AMD EPYC).", "r²SCAN relaxation and search for lower states, in the DFT code, 3 runs (402 atoms): 170 to 637 s each on 16 vCPUs (AMD EPYC, Intel Xeon)."]}